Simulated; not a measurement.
{"formula": "Sr5MnN5", "space_group": "C2/m", "property": "lattice thermal conductivity", "of": {"temperature_K": 300}, "method": {"name": "harmonic phonons by finite displacements in r²SCAN", "program": "The DFT code for the forces and phonopy 4.13 for the interpolation, with our own scripts for the force constants and sums"}, "notes": ["The electrons are smeared by 0.15 eV, which weakens any anomaly that comes from the Fermi surface.", "The k-points can move a metal's low modes far: in our tests a denser mesh raised one by half in one metal, and made a large imaginary one real in another.", "The spectrum is that of this magnetic state, and weak moments that the real metal lacks could hide an instability.", "r²SCAN can invent an imaginary mode in a magnetic metal: in our test it gave a stable ferromagnet (hcp Co) a large one, in two programs.", "Wavevectors q are in the reciprocal axes of the conventional cell.", "The remaining notes are on the crystal's structure and ground state.", "r²SCAN can choose the wrong magnetic order, or give one to a crystal that really has none."], "caution": "Some of these results are doubtful; see the notes after them.", "structure": {"cell": {"a": 9.985, "b": 11.165, "c": 8.908, "beta": 110.56}, "sites": [["Sr", "4i", 0.0741, 0, 0.1986], ["Sr", "4i", 0.3354, 0, 0.0101], ["Sr", "4i", 0.3892, 0, 0.6135], ["Sr", "8j", 0.1733, 0.2685, 0.7584], ["Mn", "4g", 0, 0.2432, 0], ["N", "4i", 0.3432, 0, 0.3152], ["N", "8j", 0.0659, 0.3322, 0.169], ["N", "8j", 0.1326, 0.1487, 0.9868]], "relaxed_in": "r²SCAN", "starting_structure": "a guess, made by putting other elements into another crystal's structure, and relaxing or resizing it with learned potentials"}, "values": {"conductivity_W_per_m_K": null}, "ground_state": {"method": "r²SCAN", "program": "dft", "energy_above_hull_meV_per_atom": 0, "magnetic_order": "antiferromagnetic"}, "notes_on_the_results": {"notes": ["No conductivity was calculated, since the Boltzmann equation needs every phonon to be real.", "Harmonic force constants are symmetric, but those from this crystal's frozen waves depart from that by up to 0.85 eV/Å², where under 0.01 is usual. So the waves' forces are unsound, perhaps because the electrons didn't keep one state as the atoms moved, and they don't show whether the crystal would distort. None of the spectrum's numbers counts as a value.", "The imaginary modes weren't calculated again with more k-points, although too few can make one where the bands are steep.", "There are imaginary modes at 4 of the 6 wavevectors that were calculated. The lowest calculated mode is 360i cm⁻¹ at q = (0, 0, 1/2). It has 68% of its kinetic energy on N and 29% on Sr. N moves furthest.", "The remaining notes are on the crystal's structure and ground state.", "Calculated moments can open a gap as narrow as this crystal's in one that is really a metal, as r²SCAN's do in TaSe₂, though a real gap may also be wider."], "on_the_method": {"known_error": "This calculation's forces are unsound, so the errors that the method had in our tests don't apply to it."}}, "run_times": {"this_property": ["r²SCAN single point, 162 runs (spin-polarised): from 69 s (44 atoms, 48 k-points) to 21 min (88 atoms, 24 k-points) on 16 vCPUs, summing to 30 h.", "phonopy, phonon spectrum and thermal properties from given force constants (22 atoms): 3 s on 4 vCPUs (AMD EPYC).", "phonopy, phonon density of states from given force constants (22 atoms): 2 s on 4 vCPUs (AMD EPYC).", "Together these used 481 vCPU-hours."]}}